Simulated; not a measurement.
{"formula": "Na2SbO(OH)5", "space_group": "P-1", "property": "Bader charges", "method": {"name": "r²SCAN, with Bader's analysis of the density", "program": "our DFT code", "known_error": "In our tests on over 100 crystals, our DFT code's and VASP's mean charges of an element differed by 0.01 e in the median, and by about 0.3 e at most, in perchlorates, where our DFT code's match a calculation with all the electrons."}, "notes": ["A Bader charge is not an oxidation state: in a salt it's usually smaller, and in an alloy it also counts how the atoms share the space.", "Our own script averages the atoms' charges, and gives any maximum of the density on a bond between two like atoms of a non-metal or metalloid to those atoms.", "The values leave out spin–orbit coupling.", "The remaining notes are on the crystal's structure and ground state.", "The gap in r²SCAN is typically 20 to 30% too narrow, by our tests."], "structure": {"cell": {"a": 5.116, "b": 6.099, "c": 8.855, "alpha": 84.32, "beta": 73.31, "gamma": 84.12}, "sites": [["Na", "2i", 0.1872, 0.2076, 0.4425], ["Na", "2i", 0.2695, 0.6879, 0.9507], ["Sb", "2i", 0.4767, 0.2411, 0.7337], ["O", "2i", 0.2003, 0.4305, 0.648], ["O", "2i", 0.2237, 0.2948, 0.9469], ["O", "2i", 0.2654, 0.9769, 0.7427], ["O", "2i", 0.2813, 0.9405, 0.1499], ["O", "2i", 0.288, 0.8177, 0.4724], ["O", "2i", 0.3483, 0.4873, 0.2453], ["H", "2i", 0.0838, 0.95, 0.2052], ["H", "2i", 0.1498, 0.5271, 0.2672], ["H", "2i", 0.2607, 0.173, 0.0213], ["H", "2i", 0.2658, 0.5686, 0.5847], ["H", "2i", 0.3002, 0.9165, 0.6375]], "relaxed_in": "r²SCAN", "starting_structure": "a guess, made by putting other elements into another crystal's structure, and relaxing or resizing it with learned potentials"}, "values": {"mean_charges_e": {"Na": 0.89, "Sb": 3.07, "O": -1.33, "H": 0.62}, "mean_basin_volumes_Å3": {"Na": 8.7, "Sb": 9.0, "O": 16.1, "H": 1.6}}, "ground_state": {"method": "r²SCAN", "program": "our DFT code", "energy_above_hull_meV_per_atom": 0, "magnetic_order": "none"}, "run_times": {"this_property": ["Our DFT code, r²SCAN single point with Bader charges (28 atoms, 168 k-points): 25 s on 16 vCPUs (Intel Xeon)."]}}